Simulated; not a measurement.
{"material": "Fm-3m Cu(100) on Amm2 BaTiO₃(100)", "family": "metals on semiconductors and insulators", "design": {"substrate": "BaTiO3 Amm2", "film": "Cu", "fit": 1}, "method": "One abrupt interface between two stoichiometric slabs in vacuum, at 0 K, with the film strained to the substrate. Indices are on the axes of each space group's standard setting. Each crystal was relaxed beforehand in r²SCAN+rVV10 in VASP. The learned potential PET-MAD ranked its faces and endings, and with D3 chose the arrangement, and but for magnetic metals and some other magnets set the film's thinning and inner displacements and each slab's far face, which DFT holds as they are. r²SCAN+rVV10 in our DFT code (PAW, 480 eV, dipole correction) relaxed up to 6 Å on each side of the interface, and the same atoms of each slab alone, for up to three pairs of endings. The values are those of the pair with the highest work of separation less the cost of its two cuts, which is the potential's less what the bare slabs gain in DFT. Band edges are those of the unstrained bulk crystals in HSE06, plus any spin–orbit shift from r²SCAN in VASP, lined up by the atoms' potentials in each slab's middle, and followed to the interface along any field there.", "check_against_measurements": {"summary": "The barriers were compared with published measurements on 249 pairs, whatever face was measured and with a pair's two barriers related by its measured gap, and were 0.45 eV off for electrons and 0.53 for holes (root mean square), with the largest misses on wide gaps. Their differences between two substrates under one metal beat predicting none, though for electrons only narrowly without the gaps of over 5 eV, but those between two metals on one substrate didn't: they were 0.44 eV off against 0.38, though 70% of those measured at 0.2 eV or more had the right sign. The works were compared with those of 62 pairs, mostly from liquid drops on ceramics or glass and then raised by 28% (the median by which the solid metals' calculated surface energies exceed their liquids' measured surface tensions), and were 0.76 J/m² too high on average, most of all on nitrides, SiC and diamond, and their differences were worse than predicting none (1.04 against 0.54 J/m²). The dipole is unchecked. Where two metals' barriers were calculated to differ by 0.65 eV or more, the measured difference was typically a third of that, so a ranking of metals is the calculation's, and may not hold in real contacts. The 25 electron barriers that were calculated at 0.6 eV or less, with 1.5 eV or more for holes, were 0.5 eV too low on average. About a fifth of the library was added after this comparison: most of its magnets, ordered alloys and semimetals, every crystal of over 24 atoms, and those with Pr, Nd or a noble gas. Eleven electron barriers with those metals, seven of them Cr's, were then 0.77 eV off, or 0.43 without Cr on BN, which was 2.2 eV too low. Three more were stopped unfinished.", "properties": {"electron barrier": {"bar": "missed, with an error in a change of substrate of 0.63 eV, against a bar of 0.40 and 1.31 for predicting no change", "least_change_taken_as_resolved": "0.65 eV"}, "hole barrier": {"bar": "missed, with an error in a change of substrate of 0.80 eV, against a bar of 0.40 and 1.71 for predicting no change", "least_change_taken_as_resolved": "0.8 eV"}}, "failed": {"a barrier's change between two metals on one substrate": "an error of 0.44 eV, against a bar of 0.40 and 0.38 for predicting no change", "work of separation": "an error in a change of 1.04 J/m², against a bar of 0.45 and 0.54 for predicting no change"}}, "warnings": ["Nothing tests how far the two crystals would react in time, or whether this interface could be grown. Other faces, endings or oxygen contents can give very different values."], "caution": "Some of these results are doubtful; see the notes after them.", "substrate": {"formula": "BaTiO3", "space_group": "Amm2", "lattice_lengths_A": [3.972, 5.668, 5.683], "face": "(100)", "cells_in_the_ending": 1, "outer_planes_before_relaxing": "TiO₂, BaO at 2.0 Å", "on_the_relaxed_bare_face": "each element's outermost atom lies at a depth of 0.0 Å for O, 0.1 Å for Ti and 1.9 Å for Ba", "hse06_gap_eV": 3.52, "r2scan_rvv10_gap_without_spin_orbit_coupling_eV": 2.44, "spin_orbit_coupling_included": true, "bare_ionisation_energy_eV": 7.51, "bare_electron_affinity_eV": 4.0}, "film": {"formula": "Cu", "space_group": "Fm-3m", "lattice_lengths_A": [3.569, 3.569, 3.569], "face": "(100)", "cells_in_the_ending": 1, "outer_planes_before_relaxing": "Cu, Cu at 1.8 Å", "note": "The lattice lengths are the unstrained crystal's, and the bare levels the strained film's.", "bare_work_function_eV": 4.61}, "fit": "5 cells of Cu(100) on 2 of BaTiO₃(100), with [031] along [010], in 32.2 Å² and 85 atoms; the film is strained by +0.7% and +0.4% in the plane and −0.8% along its normal", "values": {"electron_barrier_eV": 0.21, "hole_barrier_eV": 3.3, "work_of_separation_J_per_m2": 1.39, "shortest_distance_across_A": 2.03, "interface_dipole_eV": 0.4}, "standard_errors": {"electron_barrier_eV": 0.2, "hole_barrier_eV": 0.2, "interface_dipole_eV": 0.2}, "definitions": {"electron_barrier_eV": "The substrate's conduction edge less the Fermi level.", "hole_barrier_eV": "The Fermi level less the substrate's valence edge.", "work_of_separation_J_per_m2": "The energy to part the interface into two relaxed slabs, with the film still strained.", "shortest_distance_across_A": "The shortest distance between an atom of the substrate and one of the film.", "interface_dipole_eV": "How far joining raises the film's levels against the substrate's, from where a common vacuum level puts them.", "standard_errors": "Rough allowances for tied endings, a field in a slab, charge in r²SCAN's bands or a semimetal's gap on the k-mesh. They aren't statistical, and leave out the method's own error."}, "search": ["the learned potential PET-MAD, with D3's dispersion, relaxed 32 placings of 2 pairs of endings, and has a work of separation of 1.68 J/m² for this one", "BaTiO₃ ends, before relaxing and in one cell of its face, in TiO₂, BaO at 2.0 Å"], "other_endings": ["in the same DFT with BaTiO₃ ending in BaO, TiO₂ at 2.0 Å, which ranks 0.71 J/m² behind: electron barrier 1.26 eV, hole barrier 2.25 eV, dipole +2.96 eV and work of separation 0.68 J/m², with a bare ionisation energy of 3.91 eV for BaTiO₃ and Cu–O nearest across (its joined cell's furthest atom, of Cu, moved 0.50 Å)"], "bonding": "shortest distance across 2.03 Å (Cu–O, the film's atom first); contacts within 1.17 times their covalent radii and 0.7 Å of both atoms' shortest: Cu–O 12.4 per nm² at 2.03–2.07 Å, Cu–Ti 3.1 per nm² at 2.53 Å", "structure": {"cell_A": [[-4.003, 4.013, 0.0], [-4.024, -4.013, 0.0], [0.0, 0.0, 44.8]], "symbols": "Ba O Ti O O Ba O Ti O O Ba O Ti O O Ba O Ti O O Ba O Ti O O Ba O Ti O O Ba O Ti O O Ba O Ti O O Ba O Ti O O Ba O Ti O O Cu Cu Cu Cu Cu Cu Cu Cu Cu Cu Cu Cu Cu Cu Cu Cu Cu Cu Cu Cu Cu Cu Cu Cu Cu Cu Cu Cu Cu Cu Cu Cu Cu Cu Cu", "substrate_atoms": 50, "positions_from_the_learned_potential_A": [[-4.01, -0.0, 7.27], [-5.97, -1.95, 7.22], [-2.03, 1.97, 9.12], [-1.97, 0.07, 9.13], [-3.94, 2.05, 9.13], [-4.01, 0.0, 11.17], [-5.97, -1.95, 11.16], [-2.04, 1.97, 13.13], [-1.96, 0.08, 13.13], [-3.93, 2.06, 13.13], [-4.01, 0.01, 15.12], [-5.97, -1.95, 15.12], [-2.04, 1.97, 17.1], [-1.96, 0.08, 17.1], [-3.93, 2.06, 17.1], [-4.01, 0.01, 19.09], [-5.97, -1.95, 19.09], [-2.04, 1.97, 21.02], [-1.94, 0.1, 21.08], [-3.91, 2.05, 21.08], [-3.99, 0.01, 23.07], [-5.97, -1.94, 23.1], [-2.05, 1.98, 25.0], [-2.11, 0.09, 25.07], [-3.92, 2.26, 25.08], [-8.02, -0.0, 7.27], [-1.96, -1.95, 7.22], [-6.04, 1.97, 9.12], [-5.98, 0.07, 9.13], [-3.95, -1.97, 9.13], [-8.02, 0.0, 11.17], [-1.96, -1.95, 11.16], [-6.06, 1.97, 13.13], [-5.97, 0.08, 13.13], [-3.94, -1.96, 13.13], [-8.02, 0.01, 15.12], [-5.96, 2.06, 15.12], [-6.06, 1.97, 17.1], [-5.97, 0.08, 17.1], [-3.94, -1.96, 17.1], [-8.02, 0.01, 19.09], [-5.96, 2.06, 19.09], [-6.06, 1.96, 21.02], [-5.97, 0.09, 21.08], [-3.92, -1.94, 21.08], [-4.01, -3.99, 23.07], [-5.95, 2.07, 23.06], [-6.02, 1.98, 24.95], [-5.77, 0.12, 25.09], [-3.9, -2.1, 25.08], [-3.57, -2.75, 37.58], [-1.96, -1.95, 35.87], [-3.57, -2.75, 34.11], [-1.96, -1.95, 32.37], [-3.57, -2.72, 30.65], [-1.96, -1.95, 28.77], [-3.7, -2.65, 27.05], [-2.76, -0.34, 37.58], [-1.15, 0.46, 35.87], [-2.76, -0.34, 34.11], [-1.15, 0.46, 32.37], [-2.73, -0.33, 30.65], [-1.11, 0.36, 28.9], [-2.64, -0.24, 27.04], [-5.16, 0.46, 37.58], [-3.56, 1.26, 35.87], [-5.16, 0.46, 34.11], [-3.55, 1.27, 32.37], [-5.19, 0.46, 30.64], [-3.65, 1.22, 28.89], [-5.25, 0.34, 27.05], [-4.35, 2.87, 37.58], [-6.77, -0.34, 35.87], [-4.35, 2.87, 34.11], [-6.77, -0.34, 32.37], [-4.35, 2.84, 30.65], [-6.82, -0.24, 28.9], [-4.25, 2.76, 27.03], [-5.97, -1.95, 37.58], [-4.37, -1.14, 35.87], [-5.97, -1.94, 34.11], [-4.36, -1.14, 32.37], [-5.97, -1.94, 30.57], [-4.26, -1.1, 28.9], [-5.97, -1.94, 27.53]], "relaxed_positions_A": [[-4.01, -0.0, 7.27], [-5.97, -1.95, 7.22], [-2.03, 1.97, 9.12], [-1.97, 0.07, 9.13], [-3.94, 2.05, 9.13], [-4.01, 0.0, 11.17], [-5.97, -1.95, 11.16], [-2.04, 1.97, 13.13], [-1.96, 0.08, 13.13], [-3.93, 2.06, 13.13], [-4.01, 0.01, 15.12], [-5.97, -1.95, 15.12], [-2.04, 1.97, 17.1], [-1.96, 0.08, 17.1], [-3.93, 2.06, 17.1], [-4.01, 0.01, 19.09], [-5.97, -1.95, 19.09], [-2.04, 1.97, 21.04], [-1.94, 0.09, 21.08], [-3.92, 2.05, 21.08], [-4.0, 0.0, 23.07], [-5.96, -1.93, 23.09], [-2.06, 1.97, 25.01], [-2.14, 0.09, 25.07], [-3.92, 2.27, 25.08], [-8.02, -0.0, 7.27], [-1.96, -1.95, 7.22], [-6.04, 1.97, 9.12], [-5.98, 0.07, 9.13], [-3.95, -1.97, 9.13], [-8.02, 0.0, 11.17], [-1.96, -1.95, 11.16], [-6.06, 1.97, 13.13], [-5.97, 0.08, 13.13], [-3.94, -1.96, 13.13], [-8.02, 0.01, 15.12], [-5.96, 2.06, 15.12], [-6.06, 1.97, 17.1], [-5.97, 0.08, 17.1], [-3.94, -1.96, 17.1], [-8.02, 0.01, 19.09], [-5.96, 2.06, 19.09], [-6.05, 1.97, 21.04], [-5.97, 0.09, 21.08], [-3.93, -1.94, 21.08], [-4.01, -3.99, 23.07], [-5.95, 2.06, 23.06], [-6.03, 1.97, 24.95], [-5.75, 0.12, 25.1], [-3.9, -2.13, 25.09], [-3.57, -2.75, 37.66], [-1.96, -1.95, 35.95], [-3.57, -2.75, 34.19], [-1.96, -1.95, 32.45], [-3.57, -2.72, 30.69], [-1.96, -1.95, 28.78], [-3.7, -2.64, 27.07], [-2.76, -0.34, 37.66], [-1.15, 0.46, 35.95], [-2.76, -0.34, 34.19], [-1.15, 0.46, 32.45], [-2.73, -0.34, 30.69], [-1.11, 0.38, 28.93], [-2.62, -0.24, 27.05], [-5.16, 0.46, 37.66], [-3.56, 1.26, 35.95], [-5.16, 0.46, 34.19], [-3.56, 1.26, 32.45], [-5.19, 0.46, 30.69], [-3.64, 1.22, 28.92], [-5.26, 0.33, 27.06], [-4.35, 2.87, 37.66], [-6.77, -0.34, 35.95], [-4.35, 2.87, 34.19], [-6.77, -0.34, 32.45], [-4.35, 2.85, 30.69], [-6.82, -0.25, 28.92], [-4.26, 2.74, 27.05], [-5.97, -1.95, 37.66], [-4.37, -1.15, 35.95], [-5.97, -1.95, 34.19], [-4.36, -1.14, 32.45], [-5.97, -1.95, 30.64], [-4.28, -1.1, 28.93], [-5.97, -1.94, 27.54]], "largest_force_eV_per_A": 0.013}, "notes_on_the_results": {"known_limit": "Against measurements of liquid metals on crystals with a gap, this method's works of separation did worse than predicting no change. They are those of ideal, clean faces, and can be many times the measured ones, above all on diamond, SiC and nitrides. ", "warnings": ["The Fermi level has reached r²SCAN's own conduction band, whose carriers hold it back, so the barriers are less sure. The edges are read just behind the relaxed atoms."]}, "run_times": ["structure search with the learned potential PET-MAD and D3 (85 atoms): 134 s on 16 vCPUs (AMD EPYC).", "r²SCAN+rVV10 potentials and edges of a bulk crystal in our DFT code (5 atoms): 17 s on 16 vCPUs (Intel Xeon).", "HSE06 band edges of a bulk crystal in our DFT code (5 atoms): 19 s on 16 vCPUs (Intel Xeon).", "r²SCAN+rVV10 relaxation of a slab in our DFT code, 5 runs (35 to 85 atoms): 48 to 452 s each on 16 vCPUs (AMD EPYC).", "r²SCAN+rVV10 single point of a slab in our DFT code, 5 runs (35 to 85 atoms): 24 to 321 s each on 16 vCPUs (AMD EPYC, Intel Xeon)."]}